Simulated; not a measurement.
{"material": "amorphous La₄₅Si₃₉Al₁₆ oxide", "family": "silicate, aluminate and oxynitride glasses", "design": {"Al": 16, "Mg": 0, "Sr": 0, "La": 45, "Y": 0, "Sc": 0, "Ta": 0, "Ti": 0, "nitrogen": 0}, "nominal_atomic_percent": {"La": 16.7, "Si": 14.47, "Al": 5.94, "O": 62.89}, "method": "One small cell of this glass, which a learned potential quenched from the melt. r²SCAN in the DFT code relaxed the atoms without spin, in a cell whose volume the potential had set, and HSE06 was run on the result. A gap lies between a cell's highest filled and lowest empty levels at Γ, so tail and defect states count. The formation energy is from the elements' crystals and O₂ and N₂ molecules, with no correction. The quench is many orders of magnitude faster than any real melt's, and the glass has no hydrogen or pores, so a deposited film may be denser or lighter. This composition may crystallise or unmix when it is really melted.", "check_against_measurements": "None of these values has been checked against measurements.", "atoms_in_the_cell": {"Al": 5, "La": 13, "O": 51, "Si": 12}, "shows_crystalline_order": false, "formation_energy_ev_per_atom": -3.321, "r2scan_gap_ev": 4.547, "hse06_gap_ev": 5.743, "relaxation": {"converged": true, "steps": 10, "energy_change_ev": -0.203, "largest_force_left_ev_per_angstrom": 0.014}, "structure_from_the_learned_potential": {"cubic_cell_side_angstrom": 10.565, "positions_angstrom": {"Al": [[5.956, 0.904, 4.79], [8.807, 4.666, 4.883], [2.996, 0.133, 5.524], [2.017, 1.37, 8.056], [6.221, 0.558, 1.823]], "La": [[6.511, 6.34, 3.533], [3.953, 3.286, 2.311], [3.751, 9.32, 1.783], [1.668, 8.703, 8.407], [0.411, 8.283, 4.173], [5.215, 8.497, 6.496], [2.982, 4.697, 9.414], [9.451, 0.979, 9.787], [6.737, 3.89, 7.19], [8.22, 2.589, 2.631], [0.308, 5.135, 1.847], [9.592, 1.107, 5.796], [7.587, 8.711, 0.583]], "O": [[1.983, 8.759, 0.248], [1.008, 7.506, 6.455], [1.462, 0.123, 4.601], [0.582, 0.348, 8.03], [10.108, 5.673, 10.285], [8.661, 8.578, 2.945], [1.998, 5.859, 4.683], [8.078, 1.735, 7.813], [3.007, 1.653, 6.549], [6.05, 9.443, 2.217], [2.235, 4.436, 1.056], [6.49, 10.565, 6.583], [2.554, 1.245, 2.404], [8.408, 2.976, 5.089], [3.473, 3.41, 4.602], [2.805, 7.998, 3.543], [3.472, 7.04, 8.807], [4.53, 6.746, 5.193], [4.493, 10.48, 4.688], [0.408, 2.824, 6.303], [10.164, 5.579, 5.428], [10.467, 1.734, 3.2], [4.266, 3.923, 7.279], [1.336, 5.061, 7.346], [4.899, 0.684, 0.659], [4.186, 5.783, 2.888], [9.985, 9.319, 0.033], [5.199, 5.639, 10.141], [3.127, 0.726, 9.242], [5.54, 2.336, 5.793], [0.775, 9.942, 2.269], [5.673, 1.374, 8.734], [7.644, 10.104, 9.046], [9.454, 3.209, 0.34], [3.021, 9.52, 6.797], [7.798, 0.794, 1.075], [9.282, 9.329, 5.336], [5.892, 1.726, 3.088], [7.18, 6.477, 1.112], [6.071, 7.291, 8.289], [6.841, 8.297, 4.805], [4.219, 2.955, 10.247], [7.603, 0.305, 4.215], [8.81, 4.875, 3.137], [0.357, 7.455, 1.881], [5.078, 8.297, 0.008], [1.345, 2.891, 8.726], [9.546, 4.029, 8.271], [7.308, 5.348, 5.508], [6.302, 4.081, 1.565], [7.556, 4.647, 9.745]], "Si": [[0.581, 8.824, 1.049], [9.205, 4.438, 9.849], [6.55, 5.164, 0.415], [1.028, 5.971, 6.016], [0.449, 3.69, 7.611], [1.186, 0.788, 3.077], [4.462, 1.43, 9.845], [4.977, 7.171, 9.448], [4.0, 2.928, 6.017], [8.016, 9.266, 4.263], [3.39, 6.556, 4.073], [6.923, 0.573, 8.031]]}}, "structure_relaxed_by_dft": {"cubic_cell_side_angstrom": 10.565, "positions_angstrom": {"Al": [[5.908, 0.84, 4.727], [8.819, 4.726, 4.876], [3.009, 0.079, 5.507], [2.07, 1.349, 8.041], [6.271, 0.547, 1.765]], "La": [[6.584, 6.512, 3.535], [3.959, 3.337, 2.279], [3.708, 9.429, 1.931], [1.669, 8.722, 8.406], [0.376, 8.244, 4.158], [5.228, 8.404, 6.689], [3.021, 4.674, 9.372], [9.401, 0.976, 9.798], [6.781, 3.793, 7.075], [8.181, 2.643, 2.634], [0.284, 5.167, 1.738], [9.659, 1.142, 5.749], [7.439, 8.648, 0.421]], "O": [[1.923, 8.872, 0.247], [1.049, 7.51, 6.456], [1.468, 0.101, 4.582], [0.621, 0.348, 8.011], [10.083, 5.697, 10.172], [8.566, 8.423, 3.1], [2.085, 5.795, 4.75], [8.095, 1.681, 7.702], [3.029, 1.605, 6.52], [6.089, 9.446, 2.205], [2.255, 4.526, 0.995], [6.326, 10.54, 6.626], [2.493, 1.251, 2.345], [8.397, 3.04, 5.141], [3.412, 3.308, 4.543], [2.801, 7.928, 3.542], [3.561, 7.096, 8.76], [4.573, 6.789, 5.227], [4.434, 10.445, 4.557], [0.467, 2.872, 6.251], [10.204, 5.633, 5.38], [10.43, 1.737, 3.254], [4.261, 3.91, 7.195], [1.314, 5.089, 7.385], [4.988, 0.615, 0.558], [4.254, 5.717, 2.97], [9.896, 9.308, 0.028], [5.197, 5.587, 10.128], [3.207, 0.687, 9.182], [5.528, 2.309, 5.7], [0.667, 9.952, 2.289], [5.726, 1.51, 8.715], [7.579, 10.168, 9.058], [9.451, 3.258, 0.333], [3.064, 9.49, 6.804], [7.856, 0.817, 1.068], [9.331, 9.367, 5.374], [5.894, 1.697, 3.037], [7.21, 6.425, 1.066], [6.187, 7.647, 8.776], [6.823, 8.357, 4.975], [4.17, 2.925, 10.272], [7.598, 0.289, 4.277], [8.793, 4.903, 3.133], [0.311, 7.48, 1.848], [4.833, 8.092, 0.388], [1.425, 2.889, 8.691], [9.584, 3.929, 8.258], [7.333, 5.409, 5.533], [6.341, 3.994, 1.474], [7.559, 4.634, 9.657]], "Si": [[0.519, 8.861, 1.031], [9.2, 4.435, 9.789], [6.576, 5.123, 0.365], [1.069, 5.972, 6.022], [0.498, 3.669, 7.59], [1.153, 0.792, 3.074], [4.503, 1.432, 9.812], [4.921, 7.191, 9.654], [3.988, 2.894, 5.955], [8.017, 9.258, 4.381], [3.442, 6.533, 4.113], [6.888, 0.598, 7.991]]}}, "run_times": ["a learned potential's quench at 7 K/ps in LAMMPS, 4 melts to a run, 4 runs (399 to 404 atoms): 4,509 to 4,638 s each on 4 vCPUs (AMD EPYC).", "a learned potential's quench of 6 small cells in LAMMPS (78 atoms): 289 s on 4 vCPUs (AMD EPYC).", "r²SCAN relaxation, 6 runs (78 to 81 atoms): 45 to 65 s each on 16 vCPUs (AMD EPYC, Intel Xeon).", "r²SCAN single point, 6 runs (78 to 81 atoms): 6 to 12 s each on 16 vCPUs (AMD EPYC).", "HSE06 single point, 6 runs (78 to 81 atoms): 15 to 79 s each on 16 vCPUs (AMD EPYC, Intel Xeon)."]}